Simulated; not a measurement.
{"formula": "La5O4F7", "space_group": "C2", "property": "orbital make-up of the electronic states", "method": {"name": "r²SCAN, with Löwdin's projections of the states", "program": "our DFT code", "known_error": "In our tests on 61 crystals, our DFT code and VASP agreed within 0.05 eV on a centre and 1 point on a share nine times in ten, but another choice of orbitals often changes a share by 10 to 60% of itself, and typically moves a centre by 0.1 eV, or by 0.3 for an early metal's d and 0.7 for a metal's p."}, "notes": ["Our DFT code projects the states on free atoms' orbitals, made orthogonal by Löwdin's method, and our own script averages over energy, so counts and shares are approximate.", "A shell's centre is the mean energy of the middle 80% of its filled states, over all its element's atoms, and its marks are the means around their 10% and 90% points. Its count includes its share of the bonds, so a formally empty shell has one too.", "What a shell has below the lowest energy that is counted, as in the 2s bands of N, O and F, is left out, so its count can be short.", "Energies are from the valence-band top, and states are counted down to −12 eV. A shell may have gaps between its marks, so its centre is a mean and needn't be a level. Weight in a distant band can pull a mark far out, and the centre too.", "The shares of the highest filled and the lowest empty state are means over any states that are degenerate with them. Those within 0.3 eV can differ, since a flatter band nearby can outweigh that state.", "The rest of the states lies in shells that aren't named, such as most elements' outer s, or in no orbital, as between the atoms. Most metals' empty p shells aren't projected on, so their neighbours' counts and shares take in part of that weight.", "The d shell of La is wide enough to take in part of the neighbours' states, so its weight in the filled states can be too high.", "The f shell of La is empty in the free atom, so its count is mixed in from other states, and its weight in the filled states depends much on the projection.", "r²SCAN puts the empty f levels of La too low, so their share of the lowest empty states can be too high.", "The remaining notes are on the crystal's structure and ground state.", "The gap in r²SCAN is typically 20 to 30% too narrow, by our tests."], "values": {"filled_shells": {"La 5d": {"electrons_per_atom": 1.0, "centre_eV": -2.49, "lower_mark_eV": -4.6, "upper_mark_eV": -0.7}, "La 4f": {"electrons_per_atom": 0.2, "centre_eV": -1.55, "lower_mark_eV": -3.9, "upper_mark_eV": -0.3}, "O 2p": {"electrons_per_atom": 4.7, "centre_eV": -0.91, "lower_mark_eV": -1.7, "upper_mark_eV": -0.3}, "F 2p": {"electrons_per_atom": 5.5, "centre_eV": -3.57, "lower_mark_eV": -4.6, "upper_mark_eV": -2.6}}, "shares_within_0.3_eV_of_the_valence_band_top_percent": {"O 2p": 85, "La 5d": 4, "La 4f": 4, "F 2p": 3, "the rest": 4}, "shares_within_0.3_eV_of_the_conduction_band_bottom_percent": {"La 4f": 66, "La 5d": 27, "O 2p": 2, "F 2p": 2, "the rest": 3}, "shares_of_the_highest_filled_state_percent": {"O 2p": 87, "La 4f": 4, "La 5d": 3, "F 2p": 3, "the rest": 3}, "shares_of_the_lowest_empty_state_percent": {"La 5d": 46, "La 4f": 46, "O 2p": 4, "F 2p": 2, "the rest": 3}}, "structure": {"cell": {"a": 29.314, "b": 5.771, "c": 5.823, "beta": 90.34}, "sites": [["La", "4c", 0.0492, 0, 0.2178], ["La", "4c", 0.0492, 0.4954, 0.7854], ["La", "4c", 0.1465, 0.9961, 0.7765], ["La", "4c", 0.1475, 0.5225, 0.2218], ["La", "4c", 0.2494, 0.4637, 0.7749], ["O", "2a", 0, 0.2442, 0], ["O", "2a", 0, 0.7443, 0], ["O", "4c", 0.099, 0.7558, -0.0001], ["O", "4c", 0.1011, 0.2565, 0.0061], ["O", "4c", 0.2002, 0.7344, 0.9667], ["F", "2b", 0, 0.2538, 0.5], ["F", "2b", 0, 0.7538, 0.5], ["F", "4c", 0.0932, 0.2311, 0.5055], ["F", "4c", 0.0954, 0.7327, 0.5041], ["F", "4c", 0.1759, 0.3774, 0.5998], ["F", "4c", 0.1748, 0.9034, 0.3953], ["F", "4c", 0.1988, 0.2353, 0.0352], ["F", "4c", 0.2491, 0.5602, 0.3669]], "relaxed_in": "r²SCAN", "starting_structure": "a guess, made by putting other elements into another crystal's structure, and relaxing or resizing it with learned potentials"}, "ground_state": {"method": "r²SCAN", "program": "our DFT code", "energy_above_hull_meV_per_atom": 15, "magnetic_order": "none"}, "run_times": {"this_property": ["Our DFT code, r²SCAN single point with density of states (32 atoms, 5×5×5 k-mesh, 10×10×10 k-mesh for the density of states): 11 min on 16 vCPUs (AMD EPYC)."]}}